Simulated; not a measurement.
{"title": "Electromigration through the bulk of Zr2Si: activation energies and diffusion coefficients", "crystal": {"formula": "Zr2Si", "structure": "CuAl2 type", "space group": "I4/mcm (140)", "r²SCAN conventional cell's edges in Å, and its angles": [6.629, 6.629, 5.298, 90.0, 90.0, 90.0]}, "method": "Plane-wave PAW DFT in our DFT code, in a periodic cell of 96 sites, at the perfect crystal's lattice at 0 K, with no spin–orbit coupling or zero-point energy. The learned potential PET-MAD proposed the starting structures, and gives none of the values. Structures and vibrations are r²SCAN's, without spin, with 0.25 eV of Gaussian smearing and k-points about 0.24 Å⁻¹ apart. Energies are single points on an interpolated mesh that is three times as fine, extrapolated from 0.15 eV of smearing to none, each with a search for lower electronic and magnetic states at 0.34 Å⁻¹. PBEsol and RPBE take those structures, scaled to their own volumes of the crystal. The smooth cutoff's middle is 360 eV in r²SCAN and 360 eV in the others. Each energy is corrected to zero pressure, by r²SCAN's stress and bulk modulus. Saddles are from climbing-image elastic bands, and each carrier counts only the lowest routes that were found.", "lab_check": "This method missed its lab check. The main method differed from the measured values of 12 energies of vacancies' formation and migration by 12% on average; 5 elements' activation energies of self-diffusion by 3% on average; 5 elements' diffusion coefficients at high temperatures by a factor of 6.9 on average (all too low); 7 tracers' activation energies in compounds by 27% on average (5 too high); and 4 tracers' diffusion coefficients in compounds by a factor of 110 on average (all too low). Those are in Al, Co, Cu, Mo, MoSi2, Ni2Si, Ni3Al, NiAl, TiAl and W, and we found no firm value for Ru, Rh or Ir. Only the compounds' tracers were outside our limits. Compounds were taken as exactly stoichiometric, though a slight excess of one element can move their energies by more than these misses.", "our_tests": "In r²SCAN, in five or six crystals of high symmetry, cells of over twice the size moved 24 single defects' formation energies by 2% on average (0.13 eV at most), and 10 vacancies' barriers by 2% (0.08 eV). One of those cells' 9 searches for an interstitial missed its lowest form, by 0.2 eV. Denser k-points moved such energies by under 1% on average, and prefactors by up to threefold. A second search, on another potential, repeated 20 of 20 defects' barriers, and VASP's single points differed on 13 by under 1% on average (0.04 eV at most). A search can still miss a lower form or route. ", "about": "A current moves atoms by biasing their diffusion, and this gives that diffusion through the bulk, from the listed carriers alone. Their walks' count of parallel paths can be threefold off. A narrow line's surfaces and boundaries are usually faster. An activation energy is the slope of an Arrhenius plot at 300 °C, and includes the carrier's formation. An element's D is its drift speed under a unit force on its atoms, times kT. It counts only net transport. Cycles that swap like atoms add nothing to it, so a tracer can diffuse many times faster, with a lower activation energy. The faster element's drift first changes the composition, while a void needs whole formula units to leave, whose D is that with the composition kept. The divacancy has one vacancy of each element, and an antisite's vacancy is on the sites that the antisite has joined. Defects are dilute and in equilibrium, which a real film may be far from at 400 °C or less. All methods take their entropies from r²SCAN's classical harmonic vibrations, with any under 1.0 THz raised to that, and with an even thermal expansion to first order. Electrons' and spins' entropies are left out. A compound's formation energies are effective ones: the slope of the Arrhenius plot of a defect's number at 300 °C, at a fixed composition, which is about zero for the defect that holds an excess. An excess of either element is held in solution, though a real crystal may shed it as another phase. The temperatures stand for a working chip, an accelerated test and the hottest step in making its wiring, at zero pressure. The current's force isn't calculated here.", "carriers that rest as other defects, in r²SCAN": {"Si antisite with a vacancy": "Si vacancy and 2 × Si on Zr's site", "divacancy": "2 × Si vacancy and Si on Zr's site"}, "by composition": {"stoichiometric": {"in the basal plane": {"each carrier's activation energy at its limiting saddle, eV": {"Si vacancy": {"r²SCAN": 8.12, "PBEsol": 8.14, "RPBE": 7.57}, "Zr vacancy": {"r²SCAN": 5.58, "PBEsol": 5.52, "RPBE": 5.07}, "Si antisite with a vacancy": {"r²SCAN": 7.83, "PBEsol": 7.8, "RPBE": 7.21}, "Zr antisite with a vacancy": {"r²SCAN": 10.67, "PBEsol": 10.14, "RPBE": 9.94}, "divacancy": {"r²SCAN": 7.37, "PBEsol": 7.14, "RPBE": 6.75}, "Si interstitial": {"r²SCAN": 5.33, "PBEsol": 5.29, "RPBE": 5.07}, "Zr interstitial": {"r²SCAN": 6.65, "PBEsol": 6.16, "RPBE": 6.28}}, "Si": {"set mainly, in r²SCAN at 300 °C, by the": "Si interstitial", "activation energy, eV": {"r²SCAN": 5.33, "PBEsol": 5.29, "RPBE": 5.07, "spread": "0.25 eV, or 5% of their mean size"}, "r²SCAN prefactor, cm²/s": 3.0, "r²SCAN activation volume, in atoms' volumes": 0.52, "log10 of D, in cm²/s": {"100 °C": {"r²SCAN": -71.5, "PBEsol": -70.9, "RPBE": -68.0, "spread": 3.5}, "300 °C": {"r²SCAN": -46.4, "PBEsol": -46.0, "RPBE": -44.1, "spread": 2.3}, "400 °C": {"r²SCAN": -39.4, "PBEsol": -39.1, "RPBE": -37.5, "spread": 1.9}}}, "Zr": {"set mainly, in r²SCAN at 300 °C, by the": "Zr vacancy", "activation energy, eV": {"r²SCAN": 5.58, "PBEsol": 5.52, "RPBE": 5.07, "spread": "0.51 eV, or 9% of their mean size"}, "r²SCAN prefactor, cm²/s": 1.0, "r²SCAN activation volume, in atoms' volumes": 1.17, "log10 of D, in cm²/s": {"100 °C": {"r²SCAN": -75.4, "PBEsol": -74.6, "RPBE": -68.6, "spread": 6.8}, "300 °C": {"r²SCAN": -49.1, "PBEsol": -48.6, "RPBE": -44.6, "spread": 4.5}, "400 °C": {"r²SCAN": -41.8, "PBEsol": -41.4, "RPBE": -38.0, "spread": 3.8}}}, "whole formula units": {"set mainly, in r²SCAN at 300 °C, by the": "Zr vacancy", "activation energy, eV": {"r²SCAN": 5.58, "PBEsol": 5.52, "RPBE": 5.07, "spread": "0.51 eV, or 9% of their mean size"}, "r²SCAN prefactor, cm²/s": 1.0, "r²SCAN activation volume, in atoms' volumes": 1.17, "log10 of D, in cm²/s": {"100 °C": {"r²SCAN": -75.2, "PBEsol": -74.4, "RPBE": -68.4, "spread": 6.8}, "300 °C": {"r²SCAN": -48.9, "PBEsol": -48.4, "RPBE": -44.5, "spread": 4.4}, "400 °C": {"r²SCAN": -41.6, "PBEsol": -41.2, "RPBE": -37.9, "spread": 3.7}}}}, "along c": {"each carrier's activation energy at its limiting saddle, eV": {"Si vacancy": {"r²SCAN": 4.12, "PBEsol": 4.05, "RPBE": 3.82}, "Zr vacancy": {"r²SCAN": 5.58, "PBEsol": 5.52, "RPBE": 5.07}, "Si antisite with a vacancy": {"r²SCAN": 7.3, "PBEsol": 7.25, "RPBE": 6.69}, "Zr antisite with a vacancy": {"r²SCAN": 7.64, "PBEsol": 7.14, "RPBE": 7.06}, "divacancy": {"r²SCAN": 6.71, "PBEsol": 6.56, "RPBE": 6.15}, "Si interstitial": {"r²SCAN": 4.42, "PBEsol": 4.33, "RPBE": 4.13}, "Zr interstitial": {"r²SCAN": 6.84, "PBEsol": 6.4, "RPBE": 6.54}}, "Si": {"set mainly, in r²SCAN at 300 °C, by the": "Si vacancy", "activation energy, eV": {"r²SCAN": 4.12, "PBEsol": 4.05, "RPBE": 3.82, "spread": "0.30 eV, or 7% of their mean size"}, "r²SCAN prefactor, cm²/s": 0.7, "r²SCAN activation volume, in atoms' volumes": 0.53, "log10 of D, in cm²/s": {"100 °C": {"r²SCAN": -55.8, "PBEsol": -54.9, "RPBE": -51.8, "spread": 4.0}, "300 °C": {"r²SCAN": -36.4, "PBEsol": -35.8, "RPBE": -33.8, "spread": 2.6}, "400 °C": {"r²SCAN": -31.0, "PBEsol": -30.5, "RPBE": -28.8, "spread": 2.2}}}, "Zr": {"set mainly, in r²SCAN at 300 °C, by the": "Zr vacancy", "activation energy, eV": {"r²SCAN": 5.58, "PBEsol": 5.52, "RPBE": 5.07, "spread": "0.51 eV, or 9% of their mean size"}, "r²SCAN prefactor, cm²/s": 0.6, "r²SCAN activation volume, in atoms' volumes": 1.17, "log10 of D, in cm²/s": {"100 °C": {"r²SCAN": -75.6, "PBEsol": -74.8, "RPBE": -68.8, "spread": 6.8}, "300 °C": {"r²SCAN": -49.3, "PBEsol": -48.8, "RPBE": -44.8, "spread": 4.5}, "400 °C": {"r²SCAN": -42.0, "PBEsol": -41.6, "RPBE": -38.2, "spread": 3.8}}}, "whole formula units": {"set mainly, in r²SCAN at 300 °C, by the": "Zr vacancy", "activation energy, eV": {"r²SCAN": 5.58, "PBEsol": 5.52, "RPBE": 5.07, "spread": "0.51 eV, or 9% of their mean size"}, "r²SCAN prefactor, cm²/s": 0.9, "r²SCAN activation volume, in atoms' volumes": 1.17, "log10 of D, in cm²/s": {"100 °C": {"r²SCAN": -75.4, "PBEsol": -74.6, "RPBE": -68.6, "spread": 6.8}, "300 °C": {"r²SCAN": -49.1, "PBEsol": -48.6, "RPBE": -44.7, "spread": 4.4}, "400 °C": {"r²SCAN": -41.8, "PBEsol": -41.4, "RPBE": -38.0, "spread": 3.8}}}}}, "0.2 at.% more Si": {"in the basal plane": {"each carrier's activation energy at its limiting saddle, eV": {"Si vacancy": {"r²SCAN": 9.8, "PBEsol": 9.76, "RPBE": 9.11}, "Zr vacancy": {"r²SCAN": 4.74, "PBEsol": 4.71, "RPBE": 4.31}, "Si antisite with a vacancy": {"r²SCAN": 4.48, "PBEsol": 4.55, "RPBE": 4.14}, "Zr antisite with a vacancy": {"r²SCAN": 14.86, "PBEsol": 14.2, "RPBE": 13.78}, "divacancy": {"r²SCAN": 8.21, "PBEsol": 7.96, "RPBE": 7.51}, "Si interstitial": {"r²SCAN": 3.65, "PBEsol": 3.66, "RPBE": 3.54}, "Zr interstitial": {"r²SCAN": 7.48, "PBEsol": 6.97, "RPBE": 7.05}}, "Si": {"set mainly, in r²SCAN at 300 °C, by the": "Si interstitial", "activation energy, eV": {"r²SCAN": 3.65, "PBEsol": 3.66, "RPBE": 3.54, "spread": "0.13 eV, or 4% of their mean size"}, "r²SCAN prefactor, cm²/s": 0.02, "r²SCAN activation volume, in atoms' volumes": 0.28, "log10 of D, in cm²/s": {"100 °C": {"r²SCAN": -51.1, "PBEsol": -51.2, "RPBE": -49.5, "spread": 1.7}, "300 °C": {"r²SCAN": -33.9, "PBEsol": -34.0, "RPBE": -32.8, "spread": 1.2}, "400 °C": {"r²SCAN": -29.1, "PBEsol": -29.2, "RPBE": -28.2, "spread": 1.0}}}, "Zr": {"set mainly, in r²SCAN at 300 °C, by the": "Zr vacancy", "activation energy, eV": {"r²SCAN": 4.67, "PBEsol": 4.7, "RPBE": 4.3, "spread": "0.40 eV, or 9% of their mean size"}, "r²SCAN prefactor, cm²/s": 0.02, "r²SCAN activation volume, in atoms' volumes": 1.09, "log10 of D, in cm²/s": {"100 °C": {"r²SCAN": -64.3, "PBEsol": -64.6, "RPBE": -59.2, "spread": 5.4}, "300 °C": {"r²SCAN": -42.7, "PBEsol": -42.5, "RPBE": -39.0, "spread": 3.7}, "400 °C": {"r²SCAN": -36.6, "PBEsol": -36.4, "RPBE": -33.4, "spread": 3.2}}}, "whole formula units": {"set mainly, in r²SCAN at 300 °C, by the": "Zr vacancy", "activation energy, eV": {"r²SCAN": 4.67, "PBEsol": 4.7, "RPBE": 4.3, "spread": "0.40 eV, or 9% of their mean size"}, "r²SCAN prefactor, cm²/s": 0.03, "r²SCAN activation volume, in atoms' volumes": 1.09, "log10 of D, in cm²/s": {"100 °C": {"r²SCAN": -64.1, "PBEsol": -64.4, "RPBE": -59.0, "spread": 5.4}, "300 °C": {"r²SCAN": -42.5, "PBEsol": -42.3, "RPBE": -38.8, "spread": 3.7}, "400 °C": {"r²SCAN": -36.4, "PBEsol": -36.2, "RPBE": -33.2, "spread": 3.2}}}}, "along c": {"each carrier's activation energy at its limiting saddle, eV": {"Si vacancy": {"r²SCAN": 5.79, "PBEsol": 5.68, "RPBE": 5.36}, "Zr vacancy": {"r²SCAN": 4.74, "PBEsol": 4.71, "RPBE": 4.31}, "Si antisite with a vacancy": {"r²SCAN": 3.95, "PBEsol": 4.0, "RPBE": 3.61}, "Zr antisite with a vacancy": {"r²SCAN": 11.82, "PBEsol": 11.2, "RPBE": 10.9}, "divacancy": {"r²SCAN": 7.55, "PBEsol": 7.37, "RPBE": 6.92}, "Si interstitial": {"r²SCAN": 2.74, "PBEsol": 2.71, "RPBE": 2.59}, "Zr interstitial": {"r²SCAN": 7.68, "PBEsol": 7.21, "RPBE": 7.31}}, "Si": {"set mainly, in r²SCAN at 300 °C, by the": "Si interstitial", "activation energy, eV": {"r²SCAN": 2.74, "PBEsol": 2.71, "RPBE": 2.59, "spread": "0.15 eV, or 6% of their mean size"}, "r²SCAN prefactor, cm²/s": 0.003, "r²SCAN activation volume, in atoms' volumes": 0.27, "log10 of D, in cm²/s": {"100 °C": {"r²SCAN": -39.6, "PBEsol": -39.1, "RPBE": -37.6, "spread": 2.0}, "300 °C": {"r²SCAN": -26.7, "PBEsol": -26.4, "RPBE": -25.3, "spread": 1.4}, "400 °C": {"r²SCAN": -23.1, "PBEsol": -22.8, "RPBE": -21.9, "spread": 1.2}}}, "Zr": {"set mainly, in r²SCAN at 300 °C, by the": "Si antisite with a vacancy", "activation energy, eV": {"r²SCAN": 3.95, "PBEsol": 4.0, "RPBE": 3.61, "spread": "0.39 eV, or 10% of their mean size"}, "r²SCAN prefactor, cm²/s": 0.0001, "r²SCAN activation volume, in atoms' volumes": 0.98, "log10 of D, in cm²/s": {"100 °C": {"r²SCAN": -57.4, "PBEsol": -58.0, "RPBE": -52.8, "spread": 5.2}, "300 °C": {"r²SCAN": -38.7, "PBEsol": -39.2, "RPBE": -35.7, "spread": 3.5}, "400 °C": {"r²SCAN": -33.6, "PBEsol": -33.9, "RPBE": -31.0, "spread": 2.9}}}, "whole formula units": {"set mainly, in r²SCAN at 300 °C, by the": "Si antisite with a vacancy", "activation energy, eV": {"r²SCAN": 3.95, "PBEsol": 4.0, "RPBE": 3.61, "spread": "0.39 eV, or 10% of their mean size"}, "r²SCAN prefactor, cm²/s": 0.0002, "r²SCAN activation volume, in atoms' volumes": 0.98, "log10 of D, in cm²/s": {"100 °C": {"r²SCAN": -57.2, "PBEsol": -57.9, "RPBE": -52.6, "spread": 5.3}, "300 °C": {"r²SCAN": -38.6, "PBEsol": -39.0, "RPBE": -35.6, "spread": 3.4}, "400 °C": {"r²SCAN": -33.4, "PBEsol": -33.8, "RPBE": -30.8, "spread": 3.0}}}}}, "0.2 at.% more Zr": {"in the basal plane": {"each carrier's activation energy at its limiting saddle, eV": {"Si vacancy": {"r²SCAN": 5.96, "PBEsol": 6.12, "RPBE": 5.53}, "Zr vacancy": {"r²SCAN": 6.67, "PBEsol": 6.53, "RPBE": 6.09}, "Si antisite with a vacancy": {"r²SCAN": 12.16, "PBEsol": 11.84, "RPBE": 11.29}, "Zr antisite with a vacancy": {"r²SCAN": 5.25, "PBEsol": 5.08, "RPBE": 4.84}, "divacancy": {"r²SCAN": 6.29, "PBEsol": 6.13, "RPBE": 5.73}, "Si interstitial": {"r²SCAN": 7.49, "PBEsol": 7.31, "RPBE": 7.11}, "Zr interstitial": {"r²SCAN": 5.56, "PBEsol": 5.15, "RPBE": 5.26}}, "Si": {"set mainly, in r²SCAN at 300 °C, by the": "Zr antisite with a vacancy", "activation energy, eV": {"r²SCAN": 5.24, "PBEsol": 5.07, "RPBE": 4.84, "spread": "0.41 eV, or 8% of their mean size"}, "r²SCAN prefactor, cm²/s": 0.01, "r²SCAN activation volume, in atoms' volumes": 0.76, "log10 of D, in cm²/s": {"100 °C": {"r²SCAN": -72.9, "PBEsol": -72.3, "RPBE": -68.1, "spread": 4.8}, "300 °C": {"r²SCAN": -48.1, "PBEsol": -48.2, "RPBE": -45.1, "spread": 3.1}, "400 °C": {"r²SCAN": -41.3, "PBEsol": -41.6, "RPBE": -38.8, "spread": 2.8}}}, "Zr": {"set mainly, in r²SCAN at 300 °C, by the": "Zr antisite with a vacancy", "shares in that control, as d ln D / d ln(the carrier's rate)": {"Zr antisite with a vacancy": 0.51, "Zr interstitial": 0.49}, "activation energy, eV": {"r²SCAN": 5.41, "PBEsol": 5.16, "RPBE": 4.93, "spread": "0.47 eV, or 9% of their mean size"}, "r²SCAN prefactor, cm²/s": 0.07, "r²SCAN activation volume, in atoms' volumes": 0.47, "log10 of D, in cm²/s": {"100 °C": {"r²SCAN": -73.8, "PBEsol": -70.0, "RPBE": -69.0, "spread": 4.8}, "300 °C": {"r²SCAN": -48.7, "PBEsol": -45.7, "RPBE": -45.9, "spread": 3.0}, "400 °C": {"r²SCAN": -41.6, "PBEsol": -39.0, "RPBE": -39.4, "spread": 2.6}}}, "whole formula units": {"set mainly, in r²SCAN at 300 °C, by the": "Zr interstitial", "activation energy, eV": {"r²SCAN": 5.56, "PBEsol": 5.07, "RPBE": 5.26, "spread": "0.50 eV, or 9% of their mean size"}, "r²SCAN prefactor, cm²/s": 0.8, "r²SCAN activation volume, in atoms' volumes": 0.18, "log10 of D, in cm²/s": {"100 °C": {"r²SCAN": -75.3, "PBEsol": -71.8, "RPBE": -71.4, "spread": 3.9}, "300 °C": {"r²SCAN": -49.0, "PBEsol": -47.8, "RPBE": -46.5, "spread": 2.5}, "400 °C": {"r²SCAN": -41.8, "PBEsol": -41.2, "RPBE": -39.7, "spread": 2.1}}}}, "along c": {"each carrier's activation energy at its limiting saddle, eV": {"Si vacancy": {"r²SCAN": 1.95, "PBEsol": 2.03, "RPBE": 1.78}, "Zr vacancy": {"r²SCAN": 6.67, "PBEsol": 6.53, "RPBE": 6.09}, "Si antisite with a vacancy": {"r²SCAN": 11.64, "PBEsol": 11.3, "RPBE": 10.76}, "Zr antisite with a vacancy": {"r²SCAN": 2.22, "PBEsol": 2.09, "RPBE": 1.96}, "divacancy": {"r²SCAN": 5.62, "PBEsol": 5.55, "RPBE": 5.13}, "Si interstitial": {"r²SCAN": 6.59, "PBEsol": 6.36, "RPBE": 6.17}, "Zr interstitial": {"r²SCAN": 5.76, "PBEsol": 5.39, "RPBE": 5.52}}, "Si": {"set mainly, in r²SCAN at 300 °C, by the": "Si vacancy", "activation energy, eV": {"r²SCAN": 1.95, "PBEsol": 2.03, "RPBE": 1.78, "spread": "0.25 eV, or 13% of their mean size"}, "r²SCAN prefactor, cm²/s": 0.001, "r²SCAN activation volume, in atoms' volumes": 0.49, "log10 of D, in cm²/s": {"100 °C": {"r²SCAN": -29.3, "PBEsol": -31.1, "RPBE": -27.3, "spread": 3.8}, "300 °C": {"r²SCAN": -20.0, "PBEsol": -21.4, "RPBE": -18.8, "spread": 2.6}, "400 °C": {"r²SCAN": -17.5, "PBEsol": -18.8, "RPBE": -16.5, "spread": 2.3}}}, "Zr": {"set mainly, in r²SCAN at 300 °C, by the": "Zr antisite with a vacancy", "activation energy, eV": {"r²SCAN": 2.22, "PBEsol": 2.09, "RPBE": 1.97, "spread": "0.25 eV, or 12% of their mean size"}, "r²SCAN prefactor, cm²/s": 0.0001, "r²SCAN activation volume, in atoms' volumes": 0.36, "log10 of D, in cm²/s": {"100 °C": {"r²SCAN": -34.1, "PBEsol": -34.0, "RPBE": -31.3, "spread": 2.8}, "300 °C": {"r²SCAN": -23.5, "PBEsol": -24.0, "RPBE": -21.8, "spread": 2.2}, "400 °C": {"r²SCAN": -20.6, "PBEsol": -21.3, "RPBE": -19.3, "spread": 2.0}}}, "whole formula units": {"set mainly, in r²SCAN at 300 °C, by the": "Zr antisite with a vacancy", "activation energy, eV": {"r²SCAN": 2.22, "PBEsol": 2.09, "RPBE": 1.96, "spread": "0.25 eV, or 12% of their mean size"}, "r²SCAN prefactor, cm²/s": 0.0002, "r²SCAN activation volume, in atoms' volumes": 0.36, "log10 of D, in cm²/s": {"100 °C": {"r²SCAN": -33.9, "PBEsol": -33.8, "RPBE": -31.1, "spread": 2.8}, "300 °C": {"r²SCAN": -23.3, "PBEsol": -23.9, "RPBE": -21.7, "spread": 2.2}, "400 °C": {"r²SCAN": -20.4, "PBEsol": -21.1, "RPBE": -19.1, "spread": 2.0}}}}}}, "for reference, copper, calculated alike": {"set mainly, in r²SCAN at 300 °C, by the": "Cu vacancy", "activation energy, eV": {"r²SCAN": 1.96, "PBEsol": 2.07, "RPBE": 1.68, "spread": "0.39 eV, or 20% of their mean size"}, "r²SCAN prefactor, cm²/s": 0.05, "r²SCAN activation volume, in atoms' volumes": 0.83, "log10 of D, in cm²/s": {"100 °C": {"r²SCAN": -27.8, "PBEsol": -29.3, "RPBE": -24.1, "spread": 5.2}, "300 °C": {"r²SCAN": -18.6, "PBEsol": -19.5, "RPBE": -16.1, "spread": 3.4}, "400 °C": {"r²SCAN": -16.0, "PBEsol": -16.8, "RPBE": -13.9, "spread": 2.9}}}, "doubts": ["Some of these results are doubtful; see the notes after them."], "notes_on_the_results": {"doubts": ["For the Si vacancy: The potential's search left paths untried or unsettled that might be lower in the basal plane.", "For the Si antisite with a vacancy: The potential's search left paths untried or unsettled that might be lower.", "For the Zr antisite with a vacancy: The potential's search left paths untried or unsettled that might be lower in the basal plane.", "For the Zr interstitial: The potential's search left paths untried or unsettled that might be lower in the basal plane."]}}